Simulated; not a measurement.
{"film": "amorphous InGaZnO₄ of low density (5.24 g/cm³)", "defect": "two H in an oxygen vacancy", "series": "Pairs of H in oxygen vacancies in amorphous InGaZnO₄ of low density (5.24 g/cm³), from site to site", "method": "Plane-wave PAW DFT in our DFT code, at the one k-point (¼, ¼, ¼) and at the film's own fixed lattice. r²SCAN found the structures, with the middle of a smooth cutoff at 330 eV in the searches and then at 540 eV. HSE06, DD-PBE0 and HISS are single points at those structures, at 510 eV. DD-PBE0 has 1/ε∞ = 0.307 of exact exchange, by the film's calculated ε∞, and HISS is a double range-separated hybrid. An even number of electrons was relaxed without spin, and then tested for a lower magnetic state in r²SCAN, but in the hybrids only at saddles with a narrow gap. \"HSE06, relaxed\" is no single point, but has each structure converged again in HSE06. At each charge DFT relaxed starting structures about the site, and for a full shell that stayed there a learned potential proposed more. The lowest form at the site was taken, which needn't be the lowest in the cell. Where hops were searched, it then settled, step by step, into any lower minimum that it reaches with its electrons kept, either over less than 0.2 eV or, if that minimum is no hop away, by a way no higher than its lowest hop. Values are for the settled form unless they say otherwise. At charge 0 only forms with both H on metals were searched, and others may lie lower. At +2, which was searched less widely, the pair is H₂, or one H on metal with a hydroxyl near it. A hop moves an O or H by over 1.5 Å to another site, or changes what an H is bonded to. It keeps any trapped electrons at every minimum and saddle on its way, and in r²SCAN has a barrier back of at least 0.15 eV. Its barrier is r²SCAN's highest saddle over the start, with no zero-point energy or correction for images. Where it has several, those within 0.1 eV of that one were tested too, and some lower ones, as where its prefactor is large. Its rate adds the waiting time over any of them that lengthens the wait by a quarter or more in some method. An untested one may still be the slowest. A rate is along that one way, and counts no time in any minimum but the start. A hop's end may fall further. A single hop may be undone, so these aren't the activation energies of diffusion. Climbing-image nudged elastic bands (NEBs) ran towards the likeliest neighbouring minima. A saddle was sought at each hump, and any that converged was relaxed down both sides, until saddles, or NEBs with no hump, joined the two ends, or a few rounds had run. The lowest hops found are given, with each sort of end in turn. Rates are from harmonic transition-state theory with quantum modes and no thermal expansion, times Skodje and Truhlar's tunnelling factor for a parabolic barrier. A prefactor is one saddle's rate divided by exp(−barrier/kT), so it includes the zero-point energy, which the barrier leaves out. Every method's rate has r²SCAN's prefactor, in which any other mode within 15 cm⁻¹ of zero counts as 15. The modes are the whole cell's, at the lower cutoff. Structures and charges are r²SCAN's. In, Ga and Zn count as bonded to O within 2.65, 2.35 and 2.5 Å, and to H within 2.45, 2.2 and 2.25. A bond to O is broken or made if it passes that by 0.15 Å on both sides. Coordinates are in Å from the O, the vacant site, the H or the middle of two H.", "film's_making": "The film is modelled by 8 cubic, periodic and stoichiometric cells of 168 atoms, with no surface and no hydrogen of their own. A learned potential cooled each from a melt, at 10 K/ps from 1,900 to 700 K, in a swollen box that it then released, which left it less dense, with wider voids. r²SCAN relaxed the cells to zero pressure, though a cube keeps a shear stress of about 1 GPa, and aged them: it put a vacancy (neutral, and +2) or a proton at each O, or a hydride beside each metal atom, relaxed, undid that and relaxed again, and kept any form that was over 0.04 eV lower with no O–O or metal–metal bond. A wider search can still find lower ones. A sputtered or ALD film isn't made so, and its structure may differ.", "known_errors": "At 34 sites r²SCAN's search was repeated with twice the effort and another seed. Of their 50 lowest barriers, 37 stayed within 0.05 eV. The rest moved by a median of 24%, and three several-fold, mostly as the defect began in another form. At the full cutoff and with opposite finite differences, 12 hops' r²SCAN prefactors moved by 0.08 of a decade (root mean square; 20%), but the harmonic approximation itself wasn't tested. Converged again in cells eight times as large, in r²SCAN at the lower cutoff, 61 barriers moved by 0.10 eV (root mean square; 12% of their mean), and most where the defect rearranges the film widely. Nine more had saddles whose filled level lay over r²SCAN's conduction edge or within 0.3 eV of it, and at least four of those ionised. Even with their electrons kept at the defect, the nine fell by 25% on average (17% in HSE06 at those structures), and two by over 75%. At the same structures, 31 r²SCAN barriers differed in VASP by 0.05 eV (root mean square; 6%). Against the RPA at the same structures, 36 barriers of defects with H were on average 12% lower in r²SCAN, and 7 to 8% in HSE06 and DD-PBE0, while HISS's scattered by 12%. For 24 of bare vacancies, the root mean square difference was 5% in HSE06 and DD-PBE0, 10% in r²SCAN and 14% in HISS.", "lab_check": "We found no measured barrier or rate that is known to be this defect's, so these values are unchecked. Models of films' anneals and transistors' drift that were built on like calculations have missed their tests against measurements.", "cell": {"atoms": "In24 Ga24 Zn24 O96", "side_Å": 13.19, "film's_density_g/cm³": 5.24}, "site": "cell 5, site 151 (Ga2Zn), an O that was chosen at random, apart from its cell's others", "charges": [{"charge": "0", "start": {"vacant_O_site_in_the_perfect_film": {"its_metals_(and_how_many_O_each_has)": "Ga at 1.84 Å (4 O), Ga at 1.84 Å (5 O), Zn at 2.04 Å (4 O)", "Bader_charge_e": -1.31, "electron's_potential_energy_over_the_mean_at_O_eV": -0.25}, "hydrogen_is": "two H on metals", "hydrogen": [{"nearest_O_Å": 2.76, "its_metals": "Ga at 1.59 Å (4 O), Zn at 1.91 Å (3 O)", "other_H_Å": 2.334, "Bader_charge_e": -0.44}, {"nearest_O_Å": 2.698, "its_metals": "Ga at 1.55 Å (3 O)", "other_H_Å": 2.334, "Bader_charge_e": -0.4}]}, "search": "31 relaxations at neighbouring places, 17 NEBs and 20 saddles", "hops": [{"hop": "from two H on metals to H₂", "saddles_on_the_way": 2, "H_moves_Å": [2.12, 0.63], "film's_change": {"furthest_move": "O by 0.79 Å", "move_over_0.5_Å": "3 O, 2 Ga and 1 Zn", "bonds_broken": "1 In–O and 1 Ga–O", "bonds_made": "1 Ga–O"}, "saddle": {"its_unstable_mode_moves_most": "H", "hydrogen": [{"nearest_O_Å": 2.677, "its_metals": "Ga at 1.91 Å (3 O), Zn at 2.17 Å (3 O), Ga at 2.19 Å (4 O)", "other_H_Å": 0.949, "Bader_charge_e": 0.03}, {"nearest_O_Å": 2.729, "its_metals": "Ga at 1.75 Å (4 O)", "other_H_Å": 0.949, "Bader_charge_e": -0.31}], "atoms_within_3.5_Å_of_the_moving_H_xyz": "H 0.00 0.00 0.00; H -0.84 -0.31 -0.32; Ga 1.24 0.47 1.38; Zn 1.65 0.64 -1.25; Ga -1.34 0.90 -1.49; O 0.24 1.91 -1.86; O -0.22 0.55 2.75; O -1.83 2.28 -0.32; O 1.68 -1.02 -2.28; O -0.04 -2.99 0.41; O 1.89 -1.02 2.38; O -1.07 -0.31 -3.05; O -1.72 -1.65 2.24; In -2.41 0.32 2.36", "imaginary_wavenumber_cm⁻¹": 435}, "end": {"hydrogen_is": "H₂", "hydrogen": [{"nearest_O_Å": 2.609, "other_H_Å": 0.759, "Bader_charge_e": 0.01}, {"nearest_O_Å": 2.389, "other_H_Å": 0.759, "Bader_charge_e": -0.06}], "trapped_electrons": {"of_the_highest_filled_level": "Ga with 3 O has 25% (and gains 0.88 e), Zn with 3 O has 16% (and gains 0.34 e)", "closest_of_those_metals": "Ga–Zn at 2.48 Å, against 3.32 in the perfect film"}}, "end_over_the_start_eV": {"r²SCAN": 0.82, "HSE06": 0.84, "DD-PBE0": 0.89, "HISS": 0.99, "HSE06, relaxed": 0.84}, "barrier_eV": {"r²SCAN": 1.06, "HSE06": 1.1, "DD-PBE0": 1.16, "HISS": 1.27, "HSE06, relaxed": 1.11}, "barrier's_range_across_methods": {"eV": 0.21, "percent_of_their_mean": 19}, "repeats": [{"method": "r²SCAN in VASP 6.6.1, with its usual PAW potentials (In_d, Ga_d, Zn, O and H), at 600 eV and at the same k-point and structures. Where a filled level lies within 0.5 eV of the conduction edge, the lower of a singlet and a triplet is taken. A charged cell's PBEsol start warns of BRMIX, as it begins from neutral atoms.", "barrier_eV": 1.04}], "zero-point_change_eV": -0.04, "rates": {"100 °C": {"prefactor_THz": 10.0, "log10_of_the_rate_per_second": {"r²SCAN": -1.4, "HSE06": -1.9, "DD-PBE0": -2.7, "HISS": -4.2, "HSE06, relaxed": -2.0}, "range_in_decades": 2.9, "H's_rate_over_D's": 1.7}, "250 °C": {"prefactor_THz": 7.3, "log10_of_the_rate_per_second": {"r²SCAN": 2.6, "HSE06": 2.3, "DD-PBE0": 1.7, "HISS": 0.6, "HSE06, relaxed": 2.2}, "range_in_decades": 2.0, "H's_rate_over_D's": 1.5}, "400 °C": {"prefactor_THz": 6.3, "log10_of_the_rate_per_second": {"r²SCAN": 4.8, "HSE06": 4.6, "DD-PBE0": 4.1, "HISS": 3.3, "HSE06, relaxed": 4.5}, "range_in_decades": 1.6, "H's_rate_over_D's": 1.4}}}, {"hop": "from two H on metals to one H on metal and a hydroxyl", "saddles_on_the_way": 1, "H_moves_Å": [2.47, 0.13], "film's_change": {"furthest_move": "Ga by 1.38 Å", "move_over_0.5_Å": "1 Ga", "bonds_broken": "1 In–O and 2 Ga–O", "bonds_made": "1 Ga–O"}, "saddle": {"its_unstable_mode_moves_most": "H", "hydrogen": [{"nearest_O_Å": 1.426, "next_O_Å": 2.58, "between_those_O_Å": 3.29, "nearest_O's_metals": "Zn at 1.98 Å (4 O), In at 2.16 Å (6 O), In at 2.25 Å (6 O)", "its_metals": "Ga at 1.65 Å (3 O)", "other_H_Å": 2.74, "Bader_charge_e": 0.03}, {"nearest_O_Å": 2.751, "its_metals": "Ga at 1.55 Å (3 O)", "other_H_Å": 2.74, "Bader_charge_e": -0.41}], "atoms_within_3.5_Å_of_the_moving_H_xyz": "H 0.00 0.00 0.00; O -0.23 1.33 0.45; Ga 0.65 -1.46 0.43; In -0.65 1.80 -1.70; O -0.94 -1.57 1.81; O 2.39 -0.55 0.94; In 1.88 1.81 0.41; H -0.47 -2.14 -1.65; O -2.11 0.30 -1.97; Zn -1.81 1.68 1.58; Zn -0.38 -0.23 3.05; Ga -1.67 -1.43 -2.35; O 1.24 2.55 -1.52; O 0.39 0.39 -3.24; O -3.15 0.37 1.09; O 1.23 -3.05 1.19", "imaginary_wavenumber_cm⁻¹": 1038}, "end": {"hydrogen_is": "one H on metal and a hydroxyl", "hydrogen": [{"nearest_O_Å": 0.979, "next_O_Å": 2.07, "between_those_O_Å": 2.93, "nearest_O's_metals": "Zn at 2.10 Å (4 O), In at 2.32 Å (6 O), In at 2.34 Å (6 O)", "other_H_Å": 3.06, "Bader_charge_e": 0.59}, {"nearest_O_Å": 2.794, "its_metals": "Ga at 1.55 Å (3 O)", "other_H_Å": 3.06, "Bader_charge_e": -0.38}], "trapped_electrons": {"of_the_highest_filled_level": "Ga with 3 O has 28% (and gains 0.93 e), Zn with 3 O has 15% (and gains 0.30 e)", "closest_of_those_metals": "Ga–Zn at 2.41 Å, against 3.32 in the perfect film"}}, "end_over_the_start_eV": {"r²SCAN": -0.06, "HSE06": -0.15, "DD-PBE0": -0.14, "HISS": -0.1, "HSE06, relaxed": -0.15}, "barrier_eV": {"r²SCAN": 1.19, "HSE06": 1.2, "DD-PBE0": 1.27, "HISS": 1.35, "HSE06, relaxed": 1.18}, "barrier's_range_across_methods": {"eV": 0.17, "percent_of_their_mean": 14}, "zero-point_change_eV": -0.06, "rates": {"100 °C": {"prefactor_THz": 620.0, "log10_of_the_rate_per_second": {"r²SCAN": -1.3, "HSE06": -1.5, "DD-PBE0": -2.3, "HISS": -3.5, "HSE06, relaxed": -1.2}, "range_in_decades": 2.3, "H's_rate_over_D's": 2.7}, "250 °C": {"prefactor_THz": 300.0, "log10_of_the_rate_per_second": {"r²SCAN": 3.0, "HSE06": 2.9, "DD-PBE0": 2.3, "HISS": 1.5, "HSE06, relaxed": 3.1}, "range_in_decades": 1.6, "H's_rate_over_D's": 1.9}, "400 °C": {"prefactor_THz": 230.0, "log10_of_the_rate_per_second": {"r²SCAN": 5.4, "HSE06": 5.3, "DD-PBE0": 4.9, "HISS": 4.2, "HSE06, relaxed": 5.5}, "range_in_decades": 1.3, "H's_rate_over_D's": 1.7}}}, {"hop": "H moves among the metals", "saddles_on_the_way": 1, "H_moves_Å": [0.81, 3.97], "film's_change": {"furthest_move": "O by 1.10 Å", "move_over_0.5_Å": "2 O, 1 Ga and 1 Zn", "bonds_broken": "2 In–O", "bonds_made": "1 Ga–O"}, "saddle": {"its_unstable_mode_moves_most": "H", "hydrogen": [{"nearest_O_Å": 2.669, "its_metals": "Ga at 1.61 Å (4 O), Ga at 1.95 Å (4 O)", "other_H_Å": 2.19, "Bader_charge_e": -0.45}, {"nearest_O_Å": 2.452, "its_metals": "Zn at 1.65 Å (3 O)", "other_H_Å": 2.19, "Bader_charge_e": -0.45}], "atoms_within_3.5_Å_of_the_moving_H_xyz": "H 0.00 0.00 0.00; Zn 0.72 1.22 -0.84; H -1.08 1.38 1.31; O 1.03 -0.29 -2.21; In 1.96 -1.33 -0.68; Ga -2.10 1.61 -0.33; Ga -0.72 -0.61 -2.61; O 2.63 -0.18 0.99; O -2.10 0.58 -1.96; O -1.16 -2.25 1.50; O -0.60 2.75 -0.92; Ga -0.24 1.72 2.64; O 2.26 2.26 -0.46; O -1.62 -2.14 -1.87; O 0.62 -0.03 3.31; O 1.06 -3.25 -0.70", "imaginary_wavenumber_cm⁻¹": 194}, "end": {"hydrogen_is": "two H on metals", "hydrogen": [{"nearest_O_Å": 2.599, "its_metals": "Ga at 1.67 Å (4 O), Ga at 1.97 Å (4 O)", "other_H_Å": 3.462, "Bader_charge_e": -0.46}, {"nearest_O_Å": 2.374, "its_metals": "In at 1.79 Å (4 O), In at 2.02 Å (5 O)", "other_H_Å": 3.462, "Bader_charge_e": -0.39}]}, "end_over_the_start_eV": {"r²SCAN": 0.96, "HSE06": 0.89, "DD-PBE0": 0.92, "HISS": 0.99, "HSE06, relaxed": 0.89}, "barrier_eV": {"r²SCAN": 1.46, "HSE06": 1.45, "DD-PBE0": 1.52, "HISS": 1.66, "HSE06, relaxed": 1.45}, "barrier's_range_across_methods": {"eV": 0.21, "percent_of_their_mean": 14}, "zero-point_change_eV": -0.08, "rates": {"100 °C": {"prefactor_THz": 63.0, "log10_of_the_rate_per_second": {"r²SCAN": -5.9, "HSE06": -5.8, "DD-PBE0": -6.7, "HISS": -8.7, "HSE06, relaxed": -5.8}, "range_in_decades": 2.8, "H's_rate_over_D's": 1.6}, "250 °C": {"prefactor_THz": 40.0, "log10_of_the_rate_per_second": {"r²SCAN": -0.4, "HSE06": -0.4, "DD-PBE0": -1.0, "HISS": -2.4, "HSE06, relaxed": -0.4}, "range_in_decades": 2.0, "H's_rate_over_D's": 1.4}, "400 °C": {"prefactor_THz": 32.0, "log10_of_the_rate_per_second": {"r²SCAN": 2.6, "HSE06": 2.6, "DD-PBE0": 2.1, "HISS": 1.1, "HSE06, relaxed": 2.6}, "range_in_decades": 1.6, "H's_rate_over_D's": 1.3}}}]}], "note_on_the_runs": "A run of rough relaxations has up to four, with the time of all and the steps of the longest.", "run_times": ["rough r²SCAN relaxations of a search, in our DFT code, 8 runs (169 atoms): 334 to 692 s each on 8 vCPUs (AMD EPYC, Intel Xeon).", "rough r²SCAN bands, with their saddles and descents, in our DFT code, 17 runs (169 atoms): 363 to 2,026 s each on 8 vCPUs (AMD EPYC).", "r²SCAN saddle search and single point, in our DFT code, 3 runs (169 atoms): 293 to 402 s each on 8 vCPUs (AMD EPYC).", "single points in HSE06, DD-PBE0, HISS, with the search for lower states, in our DFT code, 6 runs (169 atoms): 39 to 52 s each on one H200.", "HSE06 saddle search and single point, in our DFT code, 3 runs (169 atoms): 30 to 34 s each on one H200.", "r²SCAN relaxation and single point, in our DFT code, 3 runs (169 atoms): 220 to 353 s each on 8 vCPUs (AMD EPYC, Intel Xeon).", "HSE06 relaxation and single point, in our DFT code, 3 runs (169 atoms): 23 to 30 s each on one H200.", "the whole cell's rough r²SCAN force constants, by finite differences, in our DFT code, 4 runs (169 atoms): 174 to 180 s each on one H200."]}